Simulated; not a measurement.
{"reaction": "Nb(CH3)3Cl2 + HCOOH → Nb(HCOO)(CH3)2Cl2 + CH4", "what": "Protolysis in the gas: the HCOO of HCOOH takes the place of CH3 on Nb, and that leaves with its H.", "abbreviations": {"HCOO": "formate"}, "about": "One reaction of two uncharged molecules in the gas. The first is a precursor for atomic layer or chemical vapour deposition, a fragment of one or the product of its earlier exchanges, and the other a co-reactant, etchant, by-product or radical that it may meet. Such reactions run where doses overlap, and are only analogues of those on a surface. The reaction was listed by rule, so the same pair may react faster in another way, and its molecules may never have been made. Each is taken as a monomer, though some, such as BH3 and many of Al's, dimerise. Formulas show which atoms are joined, and no multiple bonds.", "method": {"program": "PySCF 2.15.1, in Gaussian basis sets with density fitting. Elements beyond Kr have scalar-relativistic core potentials, and lighter ones no relativity.", "search": "The learned potential OrbMol-v2 searched each molecule's shapes, conformers and spins. It sought the path from random guesses with the bonds half made, and by drawing the free molecules together, and followed each saddle down on both sides. Isomers of one complex are taken to interconvert freely.", "structures": "The lowest few forms of each molecule and the lowest path's saddles were relaxed in ωB97X-D3(BJ), in def2-TZVP with def2-SVP on C and H. So were that path's intermediates, and the reactants' complex and the deepest one where the potential binds them by over 34 kJ/mol, in one whole spin. That functional also gave the harmonic vibrations (by finite differences), the dipoles, the Mayer bond orders and the Hirshfeld charges, whose free atoms are spherical, spin-restricted Hartree–Fock ones.", "energies": "Single points on those structures in def2-TZVPD, with no counterpoise correction. ωB97M-V is the main method, and each molecule has the spin that is lowest in it. Open shells are unrestricted, and so is a singlet saddle, pair's complex or molecule with a partly filled d shell, where ωB97X-D3(BJ) finds that lower. Those states were tested for stability only in that functional, from which the others start. The d⁰ molecules of Cr, Ru and Os were tested too, unless a doubt says otherwise, but are taken as open shells only where all four functionals prefer that by 8 kJ/mol or more, since exact exchange favours it. Other singlet molecules are restricted and untested. r²SCAN has no exact exchange, and usually puts barriers too low. Spin–orbit coupling is left out, but for the levels of free O, OH and halogen atoms, which are from separate first-order PBE0 runs in our DFT code.", "CCSD(T)": "On restricted Hartree–Fock orbitals with a frozen core, in def2-TZVPP, plus MP2's change on going to def2-QZVPP. It isn't extrapolated to a complete basis. Transition metals' outer s and p shells, and the d shells of Ga to Br and In to I, are correlated in these valence bases with no counterpoise correction, which overbinds their saddles and complexes (by up to 26 kJ/mol, or 39%, in a few tests in MP2).", "thermal_terms": "Ideal gases at 1 bar, of rigid rotors with unscaled harmonic vibrations, each in one conformer. The entropy of modes under about 100 cm⁻¹ is damped by Grimme's formula. All the methods share these terms.", "rates": "Transition-state theory from the free reactants over each saddle, with Eckart's tunnelling. That is in series with their meeting, as hard spheres 5 Å across, and with the products' parting, by detailed balance with such a meeting (or for a single product, with its falling apart at kT/h). They're forward rates, in the limit of high pressure, with any complex in a steady state. An error of 10 kJ/mol changes one eightfold at 300 °C. The shared entropies' error can be tenfold too, and isn't in the spread."}, "known_errors": ["Against measurements on small molecules, ωB97M-V missed three of our five marks. Its reaction enthalpies are off by 7 kJ/mol on average (8%) in 27 cases with no transition metal, which passed, and by 20 (24%) in 14 with one, which missed. Its 16 rates of abstraction are off threefold on average, which passed. Its 12 other rates are off twentyfold, and their changes between like cases by 106%, which missed. The worst are its only two of transition metals: Ti(NMe2)4 with NH3 is ten million times too slow, for no known reason, and Fe(CO)4 with H2, which changes spin, 20,000 times too fast. Its 20 activation energies are off by 7 kJ/mol (42%), which missed. In that order CCSD(T), which lacks that Ti case, is off by 6%, 16%, elevenfold, eightfold and 21%. Four more cases have no calculated rate. Nearly all the rates are of silanes and germanes, and none is of Mo, W, Ru, Rh or Ir, nor of an exchange between centres, a silylation, an addition to an oxo or a transfer of O.", "In 47 random cases with a rate, most of them small, a separate search from other random starts gave one over ten times higher in 1 (2%), by 300,000 times, and over ten times lower in 2.", "DFT refines only the potential's lowest saddle for a stage, unless that fails. "], "molecules": {"Nb(CH3)3Cl2": {"spin": "singlet", "reacting_bonds": ["Nb–C 2.13 Å, order 1.13"], "charges_e": ["Nb +0.79"], "dipole_D": 0.05, "symmetry_number": 6}, "HCOOH": {"spin": "singlet", "reacting_bonds": ["H–O 0.97 Å, order 0.95"], "dipole_D": 1.52, "symmetry_number": 1}, "Nb(HCOO)(CH3)2Cl2": {"spin": "singlet", "reacting_bonds": ["Nb–O 2.18 Å, order 0.58; summed over that group's 2 donor atoms, 1.09"], "charges_e": ["Nb +0.81"], "dipole_D": 3.07, "symmetry_number": 1}, "CH4": {"spin": "singlet", "reacting_bonds": ["H–C 1.10 Å, order 1.00"], "dipole_D": 0.0, "symmetry_number": 12}}, "reaction_enthalpy_at_298_K_kJ_mol": {"ωB97M-V": -137.5, "PW6B95-D3(BJ)": -140.8, "PBE0-D3(BJ)": -129.5, "r²SCAN-D4": -145.2, "CCSD(T)": -144.4, "range": "15.7 kJ/mol, 11% of their mean size", "signs": "agree"}, "of_which_zero_point_kJ_mol": 4.1, "reaction_entropy_at_298_K_J_mol_K": -41.3, "ωB97M-V_reaction_free_energy_at_1_bar_kJ_mol": {"100 °C": -122.8, "200 °C": -119.6, "300 °C": -116.6, "400 °C": -113.6}, "paths": [{"whole_spin": "singlet", "tries": 128, "path": "The lowest found. A lower one may exist.", "stages": [{"saddle_between": "the reactants' complex and the products' complex, by descents on the potential, whose saddle is like this one", "imaginary_mode_cm-1": "879i", "enthalpy_over_the_free_reactants_at_298_K_kJ_mol": {"ωB97M-V": 9.9, "PW6B95-D3(BJ)": 11.4, "PBE0-D3(BJ)": 7.4, "r²SCAN-D4": -3.2, "CCSD(T)": 4.1, "range": "14.6 kJ/mol, of values near zero", "signs": "differ"}, "of_which_zero_point_kJ_mol": 1.5, "entropy_at_298_K_J_mol_K": -199.9, "parting": ["Nb–C 2.38 Å, order 0.76", "H–O 1.16 Å, order 0.58"], "forming": ["Nb–O 2.20 Å, order 0.41", "H–C 1.47 Å, order 0.34"], "charge_on_the_first_reactants_atoms_e": -0.02, "structure_Å": "Nb 0.00 0.00 0.00; C -0.88 1.95 0.10; H -1.45 1.91 1.05; H -1.60 2.00 -0.74; H -0.24 2.85 0.08; C 0.86 1.14 -1.90; H 0.05 0.50 -2.30; H 0.57 2.16 -2.21; H 1.75 0.84 -2.47; C 1.81 -1.04 -0.49; H 1.87 -1.80 0.32; H 1.60 -1.57 -1.44; H 2.75 -0.50 -0.57; Cl -0.63 -0.95 2.01; Cl -1.56 -1.16 -1.22; O 1.41 0.99 1.37; C 2.27 1.83 1.03; H 2.92 2.26 1.81; O 2.46 2.23 -0.16; H 1.69 1.67 -0.81"}], "lowest_complexes_found": [{"what": "the reactants' complex", "enthalpy_over_the_free_reactants_at_298_K_kJ_mol": {"ωB97M-V": -35.4, "PW6B95-D3(BJ)": -29.3, "PBE0-D3(BJ)": -29.4, "r²SCAN-D4": -33.0, "range": "6.1 kJ/mol, 19% of their mean size", "signs": "agree"}, "entropy_at_298_K_J_mol_K": -162.7, "parting": ["Nb–C 2.14 Å, order 1.13", "H–O 0.99 Å, order 0.89"], "forming": ["Nb–O 2.56 Å, order 0.18", "H–C 3.51 Å, order 0.00"], "other_bonds_between_the_two": ["Cl–H 2.13 Å, order 0.13"], "charge_on_the_first_reactants_atoms_e": -0.09}]}], "rates": {"°C": [100, 200, 300, 400], "log10_rate_constant_cm3_per_molecule_and_s": {"ωB97M-V": [-18.0, -17.4, -17.1, -16.7], "PW6B95-D3(BJ)": [-18.1, -17.6, -17.2, -16.9], "PBE0-D3(BJ)": [-17.6, -17.2, -16.8, -16.5], "r²SCAN-D4": [-16.3, -16.1, -15.9, -15.8], "CCSD(T)": [-17.2, -16.8, -16.5, -16.3], "range": [1.8, 1.5, 1.3, 1.1]}, "ωB97M-V_log10_chance_per_collision": [-8.5, -8.1, -7.7, -7.4], "ωB97M-V_limited_at_300_°C_by": "a saddle", "ωB97M-V_tunnelling_factor_at_the_highest_saddle": [1.6, 1.3, 1.2, 1.2]}, "run_times": ["search over shapes, conformers and spins, with the learned potential OrbMol-v2, 4 runs (5 to 15 atoms): 9 to 69 s each on 4 vCPUs (AMD EPYC, Intel Xeon).", "ωB97X-D3(BJ) relaxations and vibrations, and single points in four functionals, in PySCF, 2 runs (15 atoms): 662 to 2,330 s each on 8 vCPUs (AMD EPYC).", "ωB97X-D3(BJ) relaxations and vibrations, and single points in four functionals, in PySCF, 2 runs (5 atoms): 15 to 63 s each on 4 vCPUs (AMD EPYC).", "search for a reaction's path, with the learned potential OrbMol-v2, 2 runs (20 atoms): 644 to 663 s each on 16 vCPUs (AMD EPYC).", "ωB97X-D3(BJ) saddle search and vibrations, and single points in four functionals, in PySCF (20 atoms): 2,258 s on 8 vCPUs (AMD EPYC).", "ωB97X-D3(BJ) relaxation of a complex, its vibrations, and single points in four functionals, in PySCF (20 atoms): 2,014 s on 8 vCPUs (AMD EPYC).", "CCSD(T) in a triple-zeta basis, and MP2 in that and a quadruple-zeta one, in PySCF, 2 runs (15 to 20 atoms): 3,088 to 8,586 s each on 32 vCPUs (AMD EPYC, Intel Xeon).", "CCSD(T) in a triple-zeta basis, and MP2 in that and a quadruple-zeta one, in PySCF (15 atoms): 2,659 s on 16 vCPUs (Intel Xeon).", "CCSD(T) in a triple-zeta basis, and MP2 in that and a quadruple-zeta one, in PySCF, 2 runs (5 atoms): 7 to 26 s each on 4 vCPUs (AMD EPYC)."]}